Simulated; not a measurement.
{"material": "I4/mmm TiAl₃(112) on P-3m1 GeSb₄Te₇(0001)", "family": "metals on semiconductors and insulators", "design": {"substrate": "GeSb4Te7", "film": "TiAl3", "fit": 1}, "method": "Our DFT code. r²SCAN+rVV10 with PAW at 480 eV and a dipole correction, on two stoichiometric slabs that meet at one interface, in vacuum. A metal's slab is about 12 Å thick, and another's about 18 to 22 Å, or less in the densest crystals. The learned potential PET-MAD, with D3, thins the strained film, relaxes each slab's far face, and searches the placings of a few stored endings. It moves a magnetic metal, and some other magnets, only as a whole, and those thin as a usual metal does. For up to three pairs of endings, DFT then relaxes up to 6 Å on each side of the interface, with the rest of the film rigid, and the same atoms of each slab alone. The values are those of the pair with the highest work of separation less the cost of its two cuts, which is the potential's less what the bare slabs gain in DFT. Band edges are the unstrained bulk crystals' in HSE06, plus spin–orbit shifts from r²SCAN in VASP where an element is as heavy as Cu (in a magnet, only with Se, Br, Te or I). They are lined up by the atoms' potentials in each slab's middle, and followed to the interface along any field there. Where a metal's carriers enter r²SCAN's own bands, they are read just behind the relaxed atoms. The crystals were relaxed once beforehand in VASP's r²SCAN+rVV10, and PET-MAD ranked their faces.", "check_against_measurements": {"summary": "The barriers were compared with published measurements on 249 pairs, whatever face was measured and with a pair's two barriers related by its measured gap, and were 0.45 eV off for electrons and 0.53 for holes (root mean square), with the largest misses on wide gaps. Their differences between two substrates under one metal beat predicting none, though for electrons only narrowly without the gaps of over 5 eV, but those between two metals on one substrate didn't: they were 0.44 eV off against 0.38, though 70% of those measured at 0.2 eV or more had the right sign. The works were compared with those of 62 pairs, mostly from liquid drops on ceramics or glass and then raised by 28% (the median by which the solid metals' calculated surface energies exceed their liquids' measured surface tensions), and were 0.76 J/m² too high on average, most of all on nitrides, SiC and diamond, and their differences were worse than predicting none (1.04 against 0.54 J/m²). The dipole is unchecked. Where two metals' barriers were calculated to differ by 0.65 eV or more, the measured difference was typically a third of that, so a ranking of metals is the calculation's, and may not hold in real contacts. The 25 electron barriers that were calculated at 0.6 eV or less, with 1.5 eV or more for holes, were 0.5 eV too low on average. About a fifth of the library was added after this comparison: most of its magnets, ordered alloys and semimetals, every crystal of over 24 atoms, and those with Pr, Nd or a noble gas. Eleven electron barriers with those metals, seven of them Cr's, were then 0.77 eV off, or 0.43 without Cr on BN, which was 2.2 eV too low. Three more were stopped unfinished.", "properties": {"electron barrier": {"bar": "missed, with an error in a change of substrate of 0.63 eV, against a bar of 0.40 and 1.31 for predicting no change", "least_change_taken_as_resolved": "0.65 eV"}, "hole barrier": {"bar": "missed, with an error in a change of substrate of 0.80 eV, against a bar of 0.40 and 1.71 for predicting no change", "least_change_taken_as_resolved": "0.8 eV"}}, "failed": {"a barrier's change between two metals on one substrate": "an error of 0.44 eV, against a bar of 0.40 and 0.38 for predicting no change", "work of separation": "an error in a change of 1.04 J/m², against a bar of 0.45 and 0.54 for predicting no change"}}, "known_limit": "Against measurements of liquid metals on crystals with a gap, this method's works of separation did worse than predicting no change. They are those of ideal, clean faces, and can be many times the measured ones, above all on diamond, SiC and nitrides.", "no_result": "The band edges of bulk GeSb₄Te₇ couldn't be calculated, so no DFT was run on the interface. The electrons did not reach self-consistency.", "run_times": ["structure search with the learned potential PET-MAD and D3 (180 atoms): 217 s on 16 vCPUs (AMD EPYC).", "r²SCAN+rVV10 potentials and edges of a bulk crystal in our DFT code (12 atoms): 17 s on 16 vCPUs (AMD EPYC).", "HSE06 band edges of a bulk crystal in our DFT code (12 atoms): 36 s on 16 vCPUs (AMD EPYC).", "a step, with no result: 393 s on 16 vCPUs (AMD EPYC)."]}